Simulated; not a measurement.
{"material": "P-6m2 WC(10-10) on I-42d AgGaS₂(101)", "family": "metals on semiconductors and insulators", "design": {"substrate": "AgGaS2", "film": "WC", "fit": 1}, "method": "One abrupt interface between two stoichiometric slabs in vacuum, at 0 K, with the film strained to the substrate. Indices are on the axes of each space group's standard setting. Each crystal was relaxed beforehand in r²SCAN+rVV10 in VASP. The learned potential PET-MAD ranked its faces and endings, and with D3 chose the arrangement, and but for magnetic metals and some other magnets set the film's thinning and inner displacements and each slab's far face, which DFT holds as they are. r²SCAN+rVV10 in our DFT code (PAW, 480 eV, dipole correction) relaxed up to 6 Å on each side of the interface, and the same atoms of each slab alone, for up to three pairs of endings. The values are those of the pair with the highest work of separation less the cost of its two cuts, which is the potential's less what the bare slabs gain in DFT. Band edges are those of the unstrained bulk crystals in HSE06, plus any spin–orbit shift from r²SCAN in VASP, lined up by the atoms' potentials in each slab's middle, and followed to the interface along any field there.", "check_against_measurements": {"summary": "The barriers were compared with published measurements on 249 pairs, whatever face was measured and with a pair's two barriers related by its measured gap, and were 0.45 eV off for electrons and 0.53 for holes (root mean square), with the largest misses on wide gaps. Their differences between two substrates under one metal beat predicting none, though for electrons only narrowly without the gaps of over 5 eV, but those between two metals on one substrate didn't: they were 0.44 eV off against 0.38, though 70% of those measured at 0.2 eV or more had the right sign. The works were compared with those of 62 pairs, mostly from liquid drops on ceramics or glass and then raised by 28% (the median by which the solid metals' calculated surface energies exceed their liquids' measured surface tensions), and were 0.76 J/m² too high on average, most of all on nitrides, SiC and diamond, and their differences were worse than predicting none (1.04 against 0.54 J/m²). The dipole is unchecked. Where two metals' barriers were calculated to differ by 0.65 eV or more, the measured difference was typically a third of that, so a ranking of metals is the calculation's, and may not hold in real contacts. The 25 electron barriers that were calculated at 0.6 eV or less, with 1.5 eV or more for holes, were 0.5 eV too low on average. About a fifth of the library was added after this comparison: most of its magnets, ordered alloys and semimetals, every crystal of over 24 atoms, and those with Pr, Nd or a noble gas. Eleven electron barriers with those metals, seven of them Cr's, were then 0.77 eV off, or 0.43 without Cr on BN, which was 2.2 eV too low. Three more were stopped unfinished.", "properties": {"electron barrier": {"bar": "missed, with an error in a change of substrate of 0.63 eV, against a bar of 0.40 and 1.31 for predicting no change", "least_change_taken_as_resolved": "0.65 eV"}, "hole barrier": {"bar": "missed, with an error in a change of substrate of 0.80 eV, against a bar of 0.40 and 1.71 for predicting no change", "least_change_taken_as_resolved": "0.8 eV"}}, "failed": {"a barrier's change between two metals on one substrate": "an error of 0.44 eV, against a bar of 0.40 and 0.38 for predicting no change", "work of separation": "an error in a change of 1.04 J/m², against a bar of 0.45 and 0.54 for predicting no change"}}, "known_limit": "Against measurements of liquid metals on crystals with a gap, this method's works of separation did worse than predicting no change. They are those of ideal, clean faces, and can be many times the measured ones, above all on diamond, SiC and nitrides. Our DFT code often warns that a k-mesh, which is shifted off Γ, lacks the crystal's symmetry. For 107 bulk crystals with that warning, the HSE06 gaps were within 0.1 eV of VASP's. Its effect on the slabs is untested.", "warnings": ["Nothing tests how far the two crystals would react in time, or whether this interface could be grown. Other faces, endings or oxygen contents can give very different values."], "substrate": {"formula": "AgGaS2", "space_group": "I-42d", "lattice_lengths_A": [5.735, 5.735, 10.313], "face": "(101)", "cells_in_the_ending": 1, "outer_planes_before_relaxing": "Ag, S at 0.6 Å, Ag at 1.3 Å, S at 2.1 Å", "on_the_relaxed_bare_face": "each element's outermost atom lies at a depth of 0.0 Å for S, 0.4 Å for Ag and 2.0 Å for Ga", "hse06_gap_eV": 2.27, "r2scan_rvv10_gap_without_spin_orbit_coupling_eV": 1.56, "spin_orbit_coupling_included": true, "bare_ionisation_energy_eV": 6.22, "bare_electron_affinity_eV": 3.95}, "film": {"formula": "WC", "space_group": "P-6m2", "lattice_lengths_A": [2.905, 2.905, 2.833], "face": "(10-10)", "cells_in_the_ending": 1, "outer_planes_before_relaxing": "C, W at 0.8 Å, C at 2.5 Å", "on_the_relaxed_bare_face": "each element's outermost atom lies at a depth of 0.0 Å for C and 0.6 Å for W", "note": "The lattice lengths are the unstrained crystal's, and the bare levels the strained film's.", "bare_work_function_eV": 5.39}, "fit": "4 cells of WC(10-10) on 1 of AgGaS₂(101), with [0001] along [010], in 33.8 Å² and 80 atoms; the film is strained by +1.6% and +1.2% in the plane and −0.8% along its normal", "values": {"electron_barrier_eV": 0.64, "hole_barrier_eV": 1.63, "work_of_separation_J_per_m2": 1.53, "shortest_distance_across_A": 1.83, "interface_dipole_eV": 0.8}, "standard_errors": {}, "definitions": {"electron_barrier_eV": "The substrate's conduction edge less the Fermi level.", "hole_barrier_eV": "The Fermi level less the substrate's valence edge.", "work_of_separation_J_per_m2": "The energy to part the interface into two relaxed slabs, with the film still strained.", "shortest_distance_across_A": "The shortest distance between an atom of the substrate and one of the film.", "interface_dipole_eV": "How far joining raises the film's levels against the substrate's, from where a common vacuum level puts them."}, "search": ["the learned potential PET-MAD, with D3's dispersion, relaxed 32 placings of 2 pairs of endings, and has a work of separation of 1.25 J/m² for this one", "AgGaS₂ ends, before relaxing and in one cell of its face, in Ag, S at 0.6 Å, Ag at 1.3 Å, S at 2.1 Å", "WC ends, before relaxing and in one cell of its face, in C, W at 0.8 Å, C at 2.5 Å"], "other_endings": ["in the same DFT with AgGaS₂ ending in S, Ga at 0.4 Å, S at 1.1 Å, Ga at 1.7 Å, which ranks 0.27 J/m² behind: electron barrier 1.01 eV, hole barrier 1.26 eV, dipole +0.06 eV and work of separation 1.26 J/m², with a bare ionisation energy of 6.58 eV for AgGaS₂ and C–S nearest across (its joined cell's furthest atom, of Ga, moved 0.62 Å; less sure, for the start of a reaction or of mixing)"], "bonding": "shortest distance across 1.83 Å (C–S, the film's atom first); contacts within 1.17 times their covalent radii and 0.7 Å of both atoms' shortest: C–S 3.0 per nm² at 1.83 Å, C–Ag 8.9 per nm² at 2.18–2.57 Å, W–Ag 3.0 per nm² at 2.71 Å", "structure": {"cell_A": [[5.735, 0.0, 0.0], [2.867, 5.9, 0.0], [0.0, 0.0, 50.4]], "symbols": "S Ga S Ga S Ag S Ag S Ga S Ga S Ag S Ag S Ga S Ga S Ag S Ag S Ga S Ga S Ag S Ag S Ga S Ga S Ag S Ag W C W C W C W C W C W C W C W C W C W C W C W C W C W C W C W C W C W C W C W C", "substrate_atoms": 40, "positions_from_the_learned_potential_A": [[4.38, 3.41, 7.17], [5.39, 5.06, 8.18], [1.59, 1.16, 7.97], [2.87, 2.86, 8.74], [7.29, 4.71, 9.3], [5.86, 0.82, 10.01], [4.06, 2.48, 10.68], [5.73, 4.29, 11.27], [1.43, 0.33, 12.13], [2.87, 2.05, 12.56], [7.39, 3.87, 13.19], [2.87, 5.69, 13.81], [4.3, 1.51, 14.25], [5.73, 3.44, 15.07], [4.08, 5.26, 15.69], [2.87, 1.19, 16.32], [7.17, 3.12, 17.14], [2.87, 4.83, 17.57], [4.52, 0.76, 18.2], [5.73, 2.58, 18.83], [4.3, 4.3, 19.26], [2.87, 0.33, 20.08], [1.22, 2.15, 20.71], [2.87, 3.97, 21.33], [4.3, 0.0, 22.15], [5.73, 1.72, 22.59], [4.52, 3.54, 23.21], [5.73, 5.37, 23.84], [1.43, 1.18, 24.28], [2.87, 3.11, 25.09], [6.95, 4.94, 25.72], [5.84, 0.75, 26.37], [4.38, 2.69, 27.16], [5.74, 4.47, 27.58], [1.62, 0.35, 28.37], [2.88, 2.22, 28.82], [7.44, 4.14, 29.07], [3.67, 5.62, 30.67], [4.14, 1.63, 30.68], [5.98, 3.35, 30.79], [5.06, 0.13, 43.23], [6.49, 4.56, 42.53], [7.93, 4.56, 40.83], [3.62, 0.13, 39.98], [5.06, 0.13, 38.32], [6.5, 4.56, 37.49], [7.93, 4.55, 35.82], [3.63, 0.13, 34.98], [5.09, 0.11, 33.31], [6.5, 4.54, 32.67], [2.19, 0.13, 43.23], [3.63, 4.56, 42.53], [5.06, 4.56, 40.83], [0.76, 0.13, 39.98], [2.2, 0.13, 38.32], [3.63, 4.56, 37.49], [5.07, 4.56, 35.82], [0.76, 0.13, 35.0], [2.19, 0.12, 33.29], [3.63, 4.56, 32.64], [5.06, 3.08, 43.23], [3.63, 1.61, 42.53], [5.06, 1.61, 40.83], [3.62, 3.08, 39.98], [5.06, 3.08, 38.32], [3.63, 1.61, 37.49], [5.06, 1.6, 35.82], [3.62, 3.08, 34.99], [5.08, 3.09, 33.35], [3.66, 1.62, 32.46], [2.19, 3.08, 43.23], [6.49, 1.61, 42.53], [2.19, 1.61, 40.83], [6.49, 3.08, 39.98], [2.2, 3.08, 38.32], [6.5, 1.61, 37.49], [2.2, 1.6, 35.81], [6.5, 3.07, 35.01], [2.19, 3.09, 33.3], [6.51, 1.6, 32.68]], "relaxed_positions_A": [[4.38, 3.41, 7.17], [5.39, 5.06, 8.18], [1.59, 1.16, 7.97], [2.87, 2.86, 8.74], [7.29, 4.71, 9.3], [5.86, 0.82, 10.01], [4.06, 2.48, 10.68], [5.73, 4.29, 11.27], [1.43, 0.33, 12.13], [2.87, 2.05, 12.56], [7.39, 3.87, 13.19], [2.87, 5.69, 13.81], [4.3, 1.51, 14.25], [5.73, 3.44, 15.07], [4.08, 5.26, 15.69], [2.87, 1.19, 16.32], [7.17, 3.12, 17.14], [2.87, 4.83, 17.57], [4.52, 0.76, 18.2], [5.73, 2.58, 18.83], [4.3, 4.3, 19.26], [2.87, 0.33, 20.08], [1.22, 2.15, 20.71], [2.87, 3.97, 21.33], [4.3, 0.0, 22.15], [5.73, 1.72, 22.59], [4.52, 3.54, 23.21], [5.73, 5.37, 23.84], [1.43, 1.18, 24.28], [2.87, 3.11, 25.09], [6.95, 4.94, 25.72], [5.86, 0.74, 26.39], [4.37, 2.66, 27.16], [5.74, 4.43, 27.58], [1.64, 0.31, 28.36], [2.89, 2.18, 28.85], [7.45, 4.1, 29.06], [3.69, 5.51, 30.65], [4.15, 1.61, 30.71], [6.02, 3.32, 30.83], [5.05, 0.15, 43.22], [6.48, 4.58, 42.52], [7.92, 4.58, 40.82], [3.62, 0.15, 39.97], [5.05, 0.15, 38.31], [6.49, 4.58, 37.48], [7.92, 4.58, 35.81], [3.62, 0.16, 34.97], [5.08, 0.14, 33.3], [6.49, 4.56, 32.69], [2.18, 0.15, 43.22], [3.62, 4.58, 42.52], [5.05, 4.58, 40.82], [0.75, 0.15, 39.97], [2.19, 0.15, 38.31], [3.62, 4.58, 37.48], [5.05, 4.58, 35.81], [0.75, 0.15, 34.99], [2.18, 0.13, 33.3], [3.62, 4.59, 32.63], [5.05, 3.1, 43.22], [3.62, 1.63, 42.52], [5.05, 1.63, 40.82], [3.62, 3.1, 39.97], [5.05, 3.1, 38.31], [3.62, 1.63, 37.48], [5.05, 1.63, 35.81], [3.61, 3.1, 34.98], [5.07, 3.1, 33.35], [3.64, 1.63, 32.47], [2.18, 3.1, 43.22], [6.48, 1.63, 42.52], [2.19, 1.63, 40.82], [6.48, 3.1, 39.97], [2.19, 3.1, 38.31], [6.49, 1.63, 37.48], [2.19, 1.63, 35.81], [6.49, 3.1, 35.01], [2.17, 3.11, 33.29], [6.5, 1.64, 32.71]], "largest_force_eV_per_A": 0.047}, "run_times": ["structure search with the learned potential PET-MAD and D3 (80 atoms): 165 s on 16 vCPUs (AMD EPYC).", "r²SCAN+rVV10 potentials and edges of a bulk crystal in our DFT code (8 atoms): 6 s on 16 vCPUs (AMD EPYC).", "HSE06 band edges of a bulk crystal in our DFT code (8 atoms): 11 s on 16 vCPUs (AMD EPYC).", "r²SCAN+rVV10 relaxation of a slab in our DFT code, 5 runs (40 to 80 atoms): 48 to 597 s each on 16 vCPUs (AMD EPYC, Intel Xeon).", "r²SCAN+rVV10 single point of a slab in our DFT code, 5 runs (40 to 80 atoms): 23 to 446 s each on 16 vCPUs (AMD EPYC, Intel Xeon)."]}